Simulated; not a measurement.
{"material": "I4/mmm Rb₂HgO₂(001) on I-42d CuPN₂(101)", "family": "junctions of semiconductors and insulators", "design": {"substrate": "CuPN2", "film": "Rb2HgO2", "fit": 1}, "method": "One abrupt interface between two stoichiometric slabs in vacuum, at 0 K, with the film strained to the substrate. Indices are on the axes of each space group's standard setting. Each crystal was relaxed beforehand in r²SCAN+rVV10 in VASP. The learned potential PET-MAD ranked its faces and endings, and with D3 chose the arrangement, and but for magnetic metals and some other magnets set the film's thinning and inner displacements and each slab's far face, which DFT holds as they are. r²SCAN+rVV10 in our DFT code (PAW, 480 eV, dipole correction) relaxed up to 6 Å on each side of the interface, and the same atoms of each slab alone, for up to three pairs of endings. The values are those of the pair with the highest work of separation less the cost of its two cuts, which is the potential's less what the bare slabs gain in DFT. Band edges are those of the unstrained bulk crystals in HSE06, plus any spin–orbit shift from r²SCAN in VASP, lined up by the atoms' potentials in each slab's middle, and followed to the interface along any field there.", "check_against_measurements": {"summary": "The valence offsets were compared with published measurements on 103 pairs, whatever face was measured, and the conduction offsets on 40, many of them derived from measured gaps. They were 0.91 and 0.93 eV off (root mean square). Half of the valence offsets were within 0.38 eV, but 19 missed by over 1 eV, and the worst by 3.9 eV. Sorted afterwards, those with a face that is said to be made neutral by a partly filled plane, or with a warning of a field, did no better than predicting no change, and those with a gap of over 6 eV were about 1.2 eV off. The work and the dipole are unchecked. About a fifth of the library was added after this comparison: most of its magnets, ordered alloys and semimetals, every crystal of over 24 atoms, and those with Pr, Nd or a noble gas.", "properties": {"valence offset": {"bar": "missed, with a mean error in a change of 0.92 eV, against a bar of 0.35 and 1.76 for predicting no change", "least_change_taken_as_resolved": "0.95 eV"}, "conduction offset": {"bar": "missed, with a mean error in a change of 0.70 eV, against a bar of 0.35 and 1.42 for predicting no change", "least_change_taken_as_resolved": "0.95 eV"}}}, "known_limit": "Our DFT code often warns that a k-mesh, which is shifted off Γ, lacks the crystal's symmetry. For 107 bulk crystals with that warning, the HSE06 gaps were within 0.1 eV of VASP's. Its effect on the slabs is untested.", "warnings": ["Nothing tests how far the two crystals would react in time, or whether this interface could be grown. Other faces, endings or oxygen contents can give very different values."], "caution": "Some of these results are doubtful; see the notes after them.", "substrate": {"formula": "CuPN2", "space_group": "I-42d", "lattice_lengths_A": [4.45, 4.45, 7.667], "face": "(101)", "cells_in_the_ending": 2, "outer_planes_before_relaxing": "Cu, N at 0.5 Å, Cu at 1.0 Å, P₂N₂ at 1.8 Å", "on_the_relaxed_bare_face": "each element's outermost atom lies at a depth of 0.0 Å for Cu, 0.2 Å for N and 1.5 Å for P", "hse06_gap_eV": 3.29, "r2scan_rvv10_gap_without_spin_orbit_coupling_eV": 2.12, "spin_orbit_coupling_included": true, "bare_ionisation_energy_eV": 6.27, "bare_electron_affinity_eV": 2.98}, "film": {"formula": "Rb2HgO2", "space_group": "I4/mmm", "lattice_lengths_A": [4.087, 4.087, 14.263], "face": "(001)", "cells_in_the_ending": 1, "outer_planes_before_relaxing": "Rb, O at 0.4 Å, Hg at 2.4 Å", "on_the_relaxed_bare_face": "each element's outermost atom lies at a depth of 0.0 Å for Rb, 0.5 Å for O and 2.5 Å for Hg", "note": "The lattice lengths are the unstrained crystal's, and the bare levels the strained film's.", "hse06_gap_eV": 3.39, "r2scan_rvv10_gap_without_spin_orbit_coupling_eV": 2.46, "spin_orbit_coupling_included": true, "bare_ionisation_energy_eV": 3.37, "bare_electron_affinity_eV": -0.02}, "fit": "5 cells of Rb₂HgO₂(001) on 4 of CuPN₂(101), with [120] along [10-1], in 78.9 Å² and 235 atoms; the film is strained by −2.6% and −3.0% in the plane and +1.8% along its normal", "values": {"valence_offset_eV": -0.23, "conduction_offset_eV": -0.13, "work_of_separation_J_per_m2": 0.86, "shortest_distance_across_A": 1.87, "interface_dipole_eV": -3.13, "alignment": "between types I and II, as the two conduction edges are nearly level"}, "standard_errors": {}, "definitions": {"valence_offset_eV": "The film's valence edge less the substrate's.", "conduction_offset_eV": "The film's conduction edge less the substrate's.", "work_of_separation_J_per_m2": "The energy to part the interface into two relaxed slabs, with the film still strained.", "shortest_distance_across_A": "The shortest distance between an atom of the substrate and one of the film.", "interface_dipole_eV": "How far joining raises the film's levels against the substrate's, from where a common vacuum level puts them."}, "search": ["the learned potential PET-MAD, with D3's dispersion, relaxed 32 placings, and has a work of separation of 0.92 J/m² for this one", "CuPN₂(101) is made neutral by a partly filled outer plane, and ends, before relaxing and in 2 cells of its face, in Cu, N at 0.5 Å, Cu at 1.0 Å, P₂N₂ at 1.8 Å", "Rb₂HgO₂ ends, before relaxing and in one cell of its face, in Rb, O at 0.4 Å, Hg at 2.4 Å"], "other_endings": [], "bonding": "shortest distance across 1.87 Å (O–Cu, the film's atom first); contacts within 1.17 times their covalent radii and 0.7 Å of both atoms' shortest: O–Cu 2.5 per nm² at 1.87–1.89 Å, Rb–N 5.1 per nm² at 2.72–3.39 Å, Rb–Cu 3.8 per nm² at 3.06–3.88 Å, Rb–P 2.5 per nm² at 3.34–3.47 Å", "structure": {"cell_A": [[0.0, 8.865, 0.0], [-8.9, 0.0, 0.0], [0.0, 0.0, 56.0]], "symbols": "Cu N Cu N N P P N N P P N N Cu Cu N N Cu Cu N N P P N N P P N N Cu Cu N N Cu Cu N N P P N N P P N N Cu Cu N N Cu Cu N N P P N N P P N N Cu Cu N N Cu Cu N N P P N N P P N N Cu N Cu Cu N Cu N N P P N N P P N N Cu Cu N N Cu Cu N N P P N N P P N N Cu Cu N N Cu Cu N N P P N N P P N N Cu Cu N N Cu Cu N N P P N N P P N N Cu Cu N N Cu Cu N N P P N N P P N N Cu N Cu Rb O Hg O Rb Rb O Hg O Rb Rb O Hg O Rb Rb O Hg O Rb Rb O Hg O Rb Rb O Hg O Rb Rb O Hg O Rb Rb O Hg O Rb Rb O Hg O Rb Rb O Hg O Rb Rb O Hg O Rb Rb O Hg O Rb Rb O Hg O Rb Rb O Hg O Rb Rb O Hg O Rb", "substrate_atoms": 160, "positions_from_the_learned_potential_A": [[-4.44, 6.99, 7.53], [-2.9, 8.02, 7.65], [-4.23, 0.45, 8.35], [-1.14, 6.46, 8.98], [-3.33, 2.1, 8.95], [-2.24, 7.7, 9.05], [-4.48, 3.33, 8.96], [-3.7, 4.66, 9.64], [-1.44, 0.25, 9.59], [-4.44, 6.03, 10.06], [-2.21, 1.66, 10.03], [-3.32, 7.24, 10.3], [-1.09, 2.83, 10.3], [-4.44, 8.81, 10.99], [-2.22, 4.38, 10.93], [-0.77, 5.77, 11.52], [-2.98, 1.33, 11.5], [-2.23, 7.14, 11.99], [-4.47, 2.68, 11.97], [-1.11, 8.71, 12.78], [-3.34, 4.27, 12.78], [-2.23, 1.05, 12.92], [-4.45, 5.48, 12.93], [-3.71, 6.87, 13.42], [-1.49, 2.43, 13.42], [-4.45, 8.25, 13.91], [-2.22, 3.82, 13.91], [-3.34, 0.59, 14.06], [-1.11, 5.02, 14.06], [-4.45, 2.16, 14.87], [-2.22, 6.6, 14.87], [-0.74, 7.98, 15.35], [-2.96, 3.55, 15.35], [-2.22, 0.51, 15.83], [-4.45, 4.94, 15.83], [-1.11, 2.08, 16.64], [-3.34, 6.51, 16.64], [-2.22, 3.28, 16.79], [-4.45, 7.71, 16.79], [-3.71, 0.24, 17.27], [-1.49, 4.67, 17.27], [-4.45, 1.62, 17.75], [-2.22, 6.06, 17.75], [-3.34, 2.82, 17.91], [-1.11, 7.25, 17.91], [-4.45, 4.4, 18.72], [-2.22, 8.83, 18.72], [-0.74, 1.35, 19.2], [-2.96, 5.78, 19.2], [-2.22, 2.74, 19.68], [-4.45, 7.17, 19.68], [-1.11, 4.32, 20.49], [-3.34, 8.75, 20.49], [-2.22, 5.51, 20.64], [-4.45, 1.08, 20.64], [-3.71, 2.47, 21.12], [-1.49, 6.9, 21.12], [-4.46, 3.85, 21.62], [-2.23, 8.29, 21.62], [-3.34, 5.06, 21.76], [-1.11, 0.63, 21.77], [-4.43, 6.65, 22.52], [-2.23, 2.21, 22.57], [-0.75, 3.58, 23.04], [-2.99, 8.0, 23.03], [-2.2, 4.98, 23.53], [-4.44, 0.52, 23.63], [-1.06, 6.56, 24.23], [-3.31, 2.08, 24.24], [-2.2, 7.74, 24.5], [-4.45, 3.24, 24.49], [-3.7, 4.67, 24.91], [-1.47, 0.25, 24.92], [-4.48, 6.1, 25.41], [-2.26, 1.59, 25.57], [-3.31, 7.24, 25.59], [-1.09, 2.79, 25.59], [-2.05, 4.46, 26.02], [-0.84, 5.78, 26.81], [-2.63, 6.39, 27.37], [-8.89, 6.99, 7.53], [-7.35, 8.02, 7.65], [-8.68, 0.45, 8.35], [-5.59, 6.46, 8.98], [-7.78, 2.1, 8.95], [-6.69, 7.7, 9.05], [-0.03, 3.33, 8.96], [-8.15, 4.66, 9.64], [-5.89, 0.25, 9.59], [-8.89, 6.03, 10.06], [-6.66, 1.66, 10.03], [-7.77, 7.24, 10.3], [-5.54, 2.83, 10.3], [-8.89, 8.81, 10.99], [-6.67, 4.38, 10.93], [-5.22, 5.77, 11.52], [-7.43, 1.33, 11.5], [-6.68, 7.14, 11.99], [-0.02, 2.68, 11.97], [-5.56, 8.71, 12.78], [-7.79, 4.27, 12.78], [-6.68, 1.05, 12.92], [-0.0, 5.48, 12.93], [-8.16, 6.87, 13.42], [-5.94, 2.43, 13.42], [-8.9, 8.25, 13.91], [-6.68, 3.82, 13.91], [-7.79, 0.59, 14.06], [-5.56, 5.02, 14.06], [-8.9, 2.16, 14.87], [-6.68, 6.6, 14.87], [-5.19, 7.98, 15.35], [-7.41, 3.55, 15.35], [-6.68, 0.51, 15.83], [-8.9, 4.94, 15.83], [-5.56, 2.08, 16.64], [-7.79, 6.51, 16.64], [-6.68, 3.28, 16.79], [-8.9, 7.71, 16.79], [-8.16, 0.24, 17.27], [-5.94, 4.67, 17.27], [-8.9, 1.62, 17.75], [-6.68, 6.06, 17.75], [-7.79, 2.82, 17.91], [-5.56, 7.25, 17.91], [-8.9, 4.4, 18.72], [-6.68, 8.83, 18.72], [-5.19, 1.35, 19.2], [-7.41, 5.78, 19.2], [-6.68, 2.74, 19.68], [-8.9, 7.17, 19.68], [-5.56, 4.32, 20.49], [-7.79, 8.75, 20.49], [-6.68, 5.51, 20.64], [-8.9, 1.08, 20.64], [-8.16, 2.47, 21.12], [-5.94, 6.9, 21.12], [-0.01, 3.85, 21.62], [-6.68, 8.29, 21.62], [-7.79, 5.06, 21.76], [-5.56, 0.63, 21.77], [-8.89, 6.63, 22.54], [-6.68, 2.2, 22.57], [-5.22, 3.58, 23.03], [-7.45, 8.01, 23.03], [-6.68, 4.97, 23.55], [-8.89, 0.53, 23.62], [-5.54, 6.55, 24.19], [-7.76, 2.08, 24.24], [-6.68, 7.74, 24.5], [-8.88, 3.25, 24.51], [-8.13, 4.66, 24.97], [-5.92, 0.24, 24.93], [-0.03, 6.09, 25.49], [-6.71, 1.59, 25.57], [-7.74, 7.24, 25.63], [-5.54, 2.8, 25.59], [-6.47, 4.51, 26.12], [-5.23, 5.85, 26.78], [-6.53, 7.2, 27.29], [-7.22, 1.66, 48.47], [-4.55, 2.55, 47.91], [-4.55, 2.55, 45.94], [-0.99, 0.77, 43.97], [-7.22, 1.66, 43.5], [-4.55, 2.55, 41.15], [-7.22, 1.66, 40.68], [-7.22, 1.66, 38.7], [-7.22, 1.66, 36.71], [-4.55, 2.55, 36.24], [-7.22, 1.66, 33.89], [-4.54, 2.54, 33.58], [-4.56, 2.45, 31.61], [-1.07, 0.81, 29.61], [-7.41, 1.82, 28.81], [-1.88, 3.44, 48.47], [-8.11, 4.32, 47.91], [-8.11, 4.32, 45.94], [-4.55, 2.55, 43.97], [-1.88, 3.43, 43.5], [-8.11, 4.32, 41.15], [-1.88, 3.43, 40.68], [-1.88, 3.43, 38.7], [-1.88, 3.43, 36.71], [-8.11, 4.32, 36.24], [-1.88, 3.43, 33.89], [-8.09, 4.31, 33.61], [-8.19, 4.31, 31.64], [-4.62, 2.42, 29.67], [-1.88, 3.35, 28.87], [-0.1, 6.98, 48.47], [-6.33, 7.87, 47.91], [-6.33, 7.87, 45.94], [-2.77, 6.09, 43.97], [-0.1, 6.98, 43.5], [-6.33, 7.87, 41.15], [-0.1, 6.98, 40.68], [-0.1, 6.98, 38.7], [-0.1, 6.98, 36.71], [-6.33, 7.87, 36.24], [-0.1, 6.98, 33.89], [-6.29, 7.87, 32.97], [-6.29, 7.9, 31.01], [-3.01, 6.3, 29.23], [-0.17, 7.05, 29.19], [-3.66, 8.76, 48.47], [-0.99, 0.78, 47.91], [-0.99, 0.78, 45.94], [-6.33, 7.87, 43.97], [-3.66, 8.75, 43.5], [-0.99, 0.77, 41.15], [-3.66, 8.75, 40.68], [-3.66, 8.75, 38.7], [-3.66, 8.75, 36.71], [-0.99, 0.77, 36.24], [-3.66, 8.75, 33.89], [-1.01, 0.77, 33.52], [-1.06, 0.8, 31.55], [-6.39, 7.97, 29.01], [-3.75, 0.23, 28.39], [-5.44, 5.21, 48.47], [-2.77, 6.1, 47.91], [-2.77, 6.09, 45.94], [-8.11, 4.32, 43.97], [-5.44, 5.21, 43.5], [-2.77, 6.09, 41.15], [-5.44, 5.21, 40.68], [-5.44, 5.21, 38.7], [-5.44, 5.21, 36.71], [-2.77, 6.09, 36.24], [-5.44, 5.21, 33.89], [-2.74, 6.12, 33.17], [-2.82, 6.24, 31.21], [-8.28, 4.37, 29.71], [-5.52, 4.94, 29.33]], "relaxed_positions_A": [[-4.44, 6.99, 7.53], [-2.9, 8.02, 7.65], [-4.23, 0.45, 8.35], [-1.14, 6.46, 8.98], [-3.33, 2.1, 8.95], [-2.24, 7.7, 9.05], [-4.48, 3.33, 8.96], [-3.7, 4.66, 9.64], [-1.44, 0.25, 9.59], [-4.44, 6.03, 10.06], [-2.21, 1.66, 10.03], [-3.32, 7.24, 10.3], [-1.09, 2.83, 10.3], [-4.44, 8.81, 10.99], [-2.22, 4.38, 10.93], [-0.77, 5.77, 11.52], [-2.98, 1.33, 11.5], [-2.23, 7.14, 11.99], [-4.47, 2.68, 11.97], [-1.11, 8.71, 12.78], [-3.34, 4.27, 12.78], [-2.23, 1.05, 12.92], [-4.45, 5.48, 12.93], [-3.71, 6.87, 13.42], [-1.49, 2.43, 13.42], [-4.45, 8.25, 13.91], [-2.22, 3.82, 13.91], [-3.34, 0.59, 14.06], [-1.11, 5.02, 14.06], [-4.45, 2.16, 14.87], [-2.22, 6.6, 14.87], [-0.74, 7.98, 15.35], [-2.96, 3.55, 15.35], [-2.22, 0.51, 15.83], [-4.45, 4.94, 15.83], [-1.11, 2.08, 16.64], [-3.34, 6.51, 16.64], [-2.22, 3.28, 16.79], [-4.45, 7.71, 16.79], [-3.71, 0.24, 17.27], [-1.49, 4.67, 17.27], [-4.45, 1.62, 17.75], [-2.22, 6.06, 17.75], [-3.34, 2.82, 17.91], [-1.11, 7.25, 17.91], [-4.45, 4.4, 18.72], [-2.22, 8.83, 18.72], [-0.74, 1.35, 19.2], [-2.96, 5.78, 19.2], [-2.22, 2.74, 19.68], [-4.45, 7.17, 19.68], [-1.11, 4.32, 20.49], [-3.34, 8.75, 20.49], [-2.22, 5.51, 20.64], [-4.45, 1.08, 20.64], [-3.71, 2.47, 21.12], [-1.49, 6.9, 21.12], [-4.46, 3.85, 21.62], [-2.23, 8.29, 21.63], [-3.34, 5.05, 21.76], [-1.11, 0.63, 21.78], [-4.43, 6.62, 22.54], [-2.22, 2.2, 22.6], [-0.75, 3.59, 23.06], [-2.98, 8.01, 23.06], [-2.23, 5.0, 23.53], [-4.46, 0.57, 23.6], [-1.05, 6.57, 24.25], [-3.31, 2.1, 24.27], [-2.2, 7.75, 24.52], [-4.46, 3.26, 24.51], [-3.72, 4.68, 24.97], [-1.47, 0.25, 24.96], [-4.49, 6.11, 25.43], [-2.26, 1.6, 25.59], [-3.31, 7.24, 25.62], [-1.08, 2.8, 25.63], [-2.07, 4.46, 26.05], [-0.86, 5.8, 26.83], [-2.62, 6.45, 27.37], [-8.89, 6.99, 7.53], [-7.35, 8.02, 7.65], [-8.68, 0.45, 8.35], [-5.59, 6.46, 8.98], [-7.78, 2.1, 8.95], [-6.69, 7.7, 9.05], [-0.03, 3.33, 8.96], [-8.15, 4.66, 9.64], [-5.89, 0.25, 9.59], [-8.89, 6.03, 10.06], [-6.66, 1.66, 10.03], [-7.77, 7.24, 10.3], [-5.54, 2.83, 10.3], [-8.89, 8.81, 10.99], [-6.67, 4.38, 10.93], [-5.22, 5.77, 11.52], [-7.43, 1.33, 11.5], [-6.68, 7.14, 11.99], [-0.02, 2.68, 11.97], [-5.56, 8.71, 12.78], [-7.79, 4.27, 12.78], [-6.68, 1.05, 12.92], [-0.0, 5.48, 12.93], [-8.16, 6.87, 13.42], [-5.94, 2.43, 13.42], [-8.9, 8.25, 13.91], [-6.68, 3.82, 13.91], [-7.79, 0.59, 14.06], [-5.56, 5.02, 14.06], [-8.9, 2.16, 14.87], [-6.68, 6.6, 14.87], [-5.19, 7.98, 15.35], [-7.41, 3.55, 15.35], [-6.68, 0.51, 15.83], [-8.9, 4.94, 15.83], [-5.56, 2.08, 16.64], [-7.79, 6.51, 16.64], [-6.68, 3.28, 16.79], [-8.9, 7.71, 16.79], [-8.16, 0.24, 17.27], [-5.94, 4.67, 17.27], [-8.9, 1.62, 17.75], [-6.68, 6.06, 17.75], [-7.79, 2.82, 17.91], [-5.56, 7.25, 17.91], [-8.9, 4.4, 18.72], [-6.68, 8.83, 18.72], [-5.19, 1.35, 19.2], [-7.41, 5.78, 19.2], [-6.68, 2.74, 19.68], [-8.9, 7.17, 19.68], [-5.56, 4.32, 20.49], [-7.79, 8.75, 20.49], [-6.68, 5.51, 20.64], [-8.9, 1.08, 20.64], [-8.16, 2.47, 21.12], [-5.94, 6.9, 21.12], [-0.01, 3.85, 21.62], [-6.69, 8.29, 21.62], [-7.79, 5.06, 21.76], [-5.56, 0.62, 21.78], [-8.89, 6.61, 22.57], [-6.68, 2.19, 22.59], [-5.21, 3.58, 23.05], [-7.45, 8.02, 23.04], [-6.7, 4.98, 23.55], [-8.93, 0.58, 23.61], [-5.53, 6.57, 24.2], [-7.76, 2.1, 24.27], [-6.67, 7.75, 24.5], [-8.89, 3.27, 24.53], [-8.14, 4.67, 25.01], [-5.92, 0.24, 24.95], [-0.03, 6.1, 25.51], [-6.71, 1.59, 25.57], [-7.74, 7.25, 25.65], [-5.55, 2.8, 25.63], [-6.48, 4.5, 26.16], [-5.31, 5.9, 26.78], [-6.58, 7.27, 27.3], [-7.22, 1.67, 48.46], [-4.55, 2.56, 47.9], [-4.54, 2.56, 45.94], [-0.98, 0.78, 43.97], [-7.21, 1.67, 43.49], [-4.54, 2.55, 41.15], [-7.21, 1.67, 40.68], [-7.21, 1.67, 38.69], [-7.21, 1.67, 36.71], [-4.54, 2.55, 36.24], [-7.21, 1.67, 33.89], [-4.54, 2.54, 33.58], [-4.57, 2.46, 31.61], [-1.09, 0.82, 29.61], [-7.43, 1.83, 28.83], [-1.88, 3.44, 48.46], [-8.11, 4.33, 47.9], [-8.1, 4.33, 45.94], [-4.54, 2.55, 43.97], [-1.87, 3.44, 43.49], [-8.1, 4.33, 41.15], [-1.87, 3.44, 40.68], [-1.87, 3.44, 38.69], [-1.87, 3.44, 36.71], [-8.1, 4.33, 36.24], [-1.87, 3.44, 33.89], [-8.08, 4.32, 33.61], [-8.18, 4.33, 31.64], [-4.64, 2.44, 29.67], [-1.88, 3.38, 28.9], [-0.1, 6.99, 48.46], [-6.33, 7.88, 47.9], [-6.32, 7.87, 45.94], [-2.76, 6.1, 43.97], [-0.09, 6.99, 43.49], [-6.32, 7.87, 41.15], [-0.09, 6.99, 40.68], [-0.09, 6.99, 38.69], [-0.09, 6.99, 36.71], [-6.32, 7.87, 36.24], [-0.09, 6.99, 33.89], [-6.29, 7.87, 32.97], [-6.29, 7.93, 31.02], [-2.98, 6.3, 29.23], [-0.17, 7.06, 29.21], [-3.66, 8.76, 48.46], [-0.99, 0.78, 47.9], [-0.98, 0.78, 45.94], [-6.32, 7.87, 43.97], [-3.65, 8.76, 43.49], [-0.98, 0.78, 41.15], [-3.65, 8.76, 40.68], [-3.65, 8.76, 38.69], [-3.65, 8.76, 36.71], [-0.98, 0.78, 36.24], [-3.65, 8.76, 33.89], [-1.01, 0.78, 33.53], [-1.06, 0.81, 31.56], [-6.38, 8.0, 29.01], [-3.76, 0.25, 28.41], [-5.44, 5.22, 48.46], [-2.77, 6.1, 47.9], [-2.76, 6.1, 45.94], [-8.1, 4.33, 43.97], [-5.43, 5.21, 43.49], [-2.76, 6.1, 41.15], [-5.43, 5.21, 40.68], [-5.43, 5.21, 38.69], [-5.43, 5.21, 36.71], [-2.76, 6.1, 36.24], [-5.43, 5.21, 33.89], [-2.73, 6.13, 33.17], [-2.81, 6.25, 31.21], [-8.27, 4.39, 29.7], [-5.5, 4.99, 29.34]], "largest_force_eV_per_A": 0.026}, "notes_on_the_results": {"warnings": ["Alone, the slab of CuPN₂ has states deep in its gap, as a face that isn't fully reconstructed does. Its bare levels, the dipole and the work may therefore be far from a real surface's, and so may the line-up where the crystals hardly bond.", "The joined cell has next to no gap in r²SCAN, so the offsets depend on how the states there are filled."]}, "run_times": ["structure search with the learned potential PET-MAD and D3 (235 atoms): 815 s on 16 vCPUs (AMD EPYC).", "r²SCAN+rVV10 potentials and edges of a bulk crystal in our DFT code, 2 runs (5 to 8 atoms): 5 to 6 s each on 16 vCPUs (AMD EPYC).", "HSE06 band edges of a bulk crystal in our DFT code, 2 runs (5 to 8 atoms): 8 s each on 16 vCPUs (AMD EPYC).", "r²SCAN+rVV10 relaxation of a slab in our DFT code, 3 runs (75 to 235 atoms): 69 to 1,085 s each on 16 vCPUs (Intel Xeon).", "r²SCAN+rVV10 single point of a slab in our DFT code (235 atoms): 682 s on 60 vCPUs (Intel Xeon).", "r²SCAN+rVV10 single point of a slab in our DFT code, 2 runs (75 to 160 atoms): 52 to 241 s each on 16 vCPUs (Intel Xeon)."]}